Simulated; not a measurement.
{"formula": "Zn2NF", "space_group": "Pna2_1", "property": "Raman spectrum", "method": {"name": "harmonic modes at Γ, from force constants, Born charges and Raman tensors by perturbation theory in r²SCAN, with Placzek's formula for a powder's areas at 532 nm and 300 K, off resonance", "program": "The DFT code, with our own scripts for the modes, their symmetries and their areas", "known_error": "In our tests on 40 insulators, half of 110 measured Raman lines were met within 1.4%, and nine in ten within 7%; the line of largest area was the one that is measured strongest in 8 of 10 crystals (whose spectra we took from memory), and no efficiency was set against a measured one."}, "notes": ["Strongest means of largest area. Widths aren't calculated, and a narrow line may stand taller.", "Only a few kinds of bond are examined in naming a mode's motion, so it may also stretch others.", "Stability away from Γ wasn't calculated.", "The remaining notes are on the crystal's structure and ground state.", "The gap in r²SCAN is typically 20 to 30% too narrow, by our tests."], "caution": "Some of these results are doubtful; see the notes after them.", "structure": {"cell": {"a": 5.866, "b": 7.356, "c": 6.004}, "sites": [["Zn", "4a", 0.0285, 0.0037, 0], ["Zn", "4a", 0.0877, 0.6522, 0.2461], ["N", "4a", 0.0846, 0.1242, 0.7369], ["F", "4a", 0.0782, 0.5373, 0.5702]], "relaxed_in": "r²SCAN", "starting_structure": "a guess, made by putting other elements into another crystal's structure, and relaxing or resizing it with learned potentials"}, "values": {"lines_allowed_by_symmetry": 45, "strongest_line_cm-1": 90, "strongest_line_percent_of_area": 29, "strongest_line_efficiency_1e-9_per_cm_per_sr": 140, "total_efficiency_1e-9_per_cm_per_sr": 470, "lines": [{"frequency_cm-1": 42, "symmetry": "A2", "area_percent_of_strongest": null, "kinetic_energy_and_motion": "Zn 75%, F 19%"}, {"frequency_cm-1": 58, "symmetry": "B1", "area_percent_of_strongest": "<1", "kinetic_energy_and_motion": "Zn 81%, F 15%"}, {"frequency_cm-1": 61, "symmetry": "A2", "area_percent_of_strongest": 1, "kinetic_energy_and_motion": "Zn 89%"}, {"frequency_cm-1": 70, "symmetry": "A1", "area_percent_of_strongest": 35, "kinetic_energy_and_motion": "Zn 97%"}, {"frequency_cm-1": 84, "symmetry": "B2", "area_percent_of_strongest": 11, "kinetic_energy_and_motion": "Zn 95%"}, {"frequency_cm-1": 90, "symmetry": "A1", "area_percent_of_strongest": 100, "kinetic_energy_and_motion": "F 60%, Zn 36%"}, {"frequency_cm-1": 97, "symmetry": "A1", "area_percent_of_strongest": 34, "kinetic_energy_and_motion": "Zn 73%, F 24%"}, {"frequency_cm-1": 100, "symmetry": "B1", "area_percent_of_strongest": 7, "kinetic_energy_and_motion": "F 50%, Zn 48%"}, {"frequency_cm-1": 102, "symmetry": "A2", "area_percent_of_strongest": 6, "kinetic_energy_and_motion": "F 57%, Zn 41%"}, {"frequency_cm-1": 110, "symmetry": "B2", "area_percent_of_strongest": 7, "kinetic_energy_and_motion": "Zn 53%, F 44%"}, {"frequency_cm-1": 120, "symmetry": "A2", "area_percent_of_strongest": "<1", "kinetic_energy_and_motion": "F 62%, Zn 35%"}, {"frequency_cm-1": 124, "symmetry": "B1", "area_percent_of_strongest": "<1", "kinetic_energy_and_motion": "Zn 69%, F 30%"}, {"frequency_cm-1": 141, "symmetry": "B2", "area_percent_of_strongest": 3, "kinetic_energy_and_motion": "F 54%, Zn 46%"}, {"frequency_cm-1": 141, "symmetry": "A2", "area_percent_of_strongest": "<1", "kinetic_energy_and_motion": "Zn 93%"}, {"frequency_cm-1": 144, "symmetry": "A1", "area_percent_of_strongest": 2, "kinetic_energy_and_motion": "Zn 71%, F 21%"}, {"frequency_cm-1": 150, "symmetry": "B2", "area_percent_of_strongest": "<1", "kinetic_energy_and_motion": "Zn 65%, F 34%"}, {"frequency_cm-1": 152, "symmetry": "A1", "area_percent_of_strongest": 2, "kinetic_energy_and_motion": "F 73%, Zn 27%"}, {"frequency_cm-1": 154, "symmetry": "B1", "area_percent_of_strongest": 1, "kinetic_energy_and_motion": "Zn 67%, F 33%"}, {"frequency_cm-1": 174, "symmetry": "A2", "area_percent_of_strongest": 2, "kinetic_energy_and_motion": "Zn 57%, F 35%"}, {"frequency_cm-1": 175, "symmetry": "B2", "area_percent_of_strongest": 3, "kinetic_energy_and_motion": "Zn 69%, F 27%"}, {"frequency_cm-1": 176, "symmetry": "A1", "area_percent_of_strongest": 31, "kinetic_energy_and_motion": "Zn 89%"}, {"frequency_cm-1": 183, "symmetry": "A2", "area_percent_of_strongest": 5, "kinetic_energy_and_motion": "Zn 77%, F 20%"}, {"frequency_cm-1": 197, "symmetry": "B1", "area_percent_of_strongest": 5, "kinetic_energy_and_motion": "Zn 74%, F 22%"}, {"frequency_cm-1": 199, "symmetry": "A1", "area_percent_of_strongest": 16, "kinetic_energy_and_motion": "Zn 82%"}, {"frequency_cm-1": 220, "symmetry": "B1", "area_percent_of_strongest": "<1", "kinetic_energy_and_motion": "Zn 56%, F 43%"}, {"frequency_cm-1": 222, "symmetry": "B2", "area_percent_of_strongest": "<1", "kinetic_energy_and_motion": "Zn 64%, F 34%"}, {"frequency_cm-1": 244, "symmetry": "A2", "area_percent_of_strongest": "<1", "kinetic_energy_and_motion": "Zn 92%"}, {"frequency_cm-1": 283, "symmetry": "B1", "area_percent_of_strongest": "<1", "kinetic_energy_and_motion": "Zn 82%, N 17%"}, {"frequency_cm-1": 345, "symmetry": "A1", "area_percent_of_strongest": "<1", "kinetic_energy_and_motion": "F 89%"}, {"frequency_cm-1": 346, "symmetry": "B2", "area_percent_of_strongest": "<1", "kinetic_energy_and_motion": "Zn 84%"}, {"frequency_cm-1": 347, "symmetry": "A2", "area_percent_of_strongest": "<1", "kinetic_energy_and_motion": "F 93%"}, {"frequency_cm-1": 361, "symmetry": "B2", "area_percent_of_strongest": "<1", "kinetic_energy_and_motion": "F 77%, Zn 21%"}, {"frequency_cm-1": 382, "symmetry": "B1", "area_percent_of_strongest": "<1", "kinetic_energy_and_motion": "F 89%"}, {"frequency_cm-1": 583, "symmetry": "A1", "area_percent_of_strongest": 33, "kinetic_energy_and_motion": "N 91%; stretches Zn–N"}, {"frequency_cm-1": 588, "symmetry": "A2", "area_percent_of_strongest": 3, "kinetic_energy_and_motion": "N 94%; stretches Zn–N"}, {"frequency_cm-1": 601, "symmetry": "A1", "area_percent_of_strongest": 19, "kinetic_energy_and_motion": "N 92%; stretches Zn–N"}, {"frequency_cm-1": 606, "symmetry": "B2", "area_percent_of_strongest": "<1", "kinetic_energy_and_motion": "N 93%; stretches Zn–N"}, {"frequency_cm-1": 621, "symmetry": "B1", "area_percent_of_strongest": "<1", "kinetic_energy_and_motion": "N 87%; stretches Zn–N"}, {"frequency_cm-1": 624, "symmetry": "A2", "area_percent_of_strongest": 3, "kinetic_energy_and_motion": "N 91%; stretches Zn–N"}, {"frequency_cm-1": 667, "symmetry": "B2", "area_percent_of_strongest": 5, "kinetic_energy_and_motion": "N 87%; stretches Zn–N"}, {"frequency_cm-1": 683, "symmetry": "B1", "area_percent_of_strongest": "<1", "kinetic_energy_and_motion": "N 80%, Zn 19%; stretches Zn–N"}, {"frequency_cm-1": 708, "symmetry": "B2", "area_percent_of_strongest": 3, "kinetic_energy_and_motion": "N 91%; stretches Zn–N"}, {"frequency_cm-1": 709, "symmetry": "B1", "area_percent_of_strongest": 2, "kinetic_energy_and_motion": "N 95%; stretches Zn–N"}, {"frequency_cm-1": 765, "symmetry": "A2", "area_percent_of_strongest": "<1", "kinetic_energy_and_motion": "N 81%, Zn 19%; stretches Zn–N"}, {"frequency_cm-1": 772, "symmetry": "A1", "area_percent_of_strongest": "<1", "kinetic_energy_and_motion": "N 80%, Zn 19%; stretches Zn–N"}], "optical_modes_by_where_symmetry_allows_them": {"Raman": "12A2", "Raman and infrared": "11A1 + 11B1 + 11B2"}, "mean_electronic_permittivity": 3.38}, "ground_state": {"method": "r²SCAN", "program": "dft", "energy_above_hull_meV_per_atom": 8, "magnetic_order": "none"}, "notes_on_the_results": {"notes": ["Its lines under 50 cm⁻¹ aren't counted among the strongest, in the shares or in the efficiencies. They lie close to the laser's own line, and their areas go nearly as the inverse square of an unsure frequency. As calculated, and in percent of the strongest line above 50 cm⁻¹, the area is under 1 at 42 cm⁻¹.", "In the vibration at 90 cm⁻¹, with the largest move of an atom taken as 0.1 Å, the first-order changes of length include −0.01 to +0.03 Å for Zn–F (2.00 to 2.36 Å long, and changing most at 2.12).", "For the three strongest lines above 50 cm⁻¹, the sites with at least 15% of the kinetic energy are: F (60%) and Zn2 (27%) in the A1 line at 90 cm⁻¹; Zn1 (73%) and Zn2 (24%) in the A1 line at 70 cm⁻¹; Zn1 (59%) and F (24%) in the A1 line at 97 cm⁻¹. An element's sites are numbered in the structure's order.", "With a least direct gap of only 2.03 eV in r²SCAN, the Raman strengths are rough, and in our test a gap of 1.2 eV gave ZnO the wrong strongest line. They grow fast as a gap narrows, so any error in the gap shows in them, and a laser of 2.33 eV that is near the real gap, or above it, gives other strengths, by resonance.", "Polar modes are given at their transverse frequencies, with only the Raman area that is scattered within about 15 cm⁻¹ of those. Their longitudinal and oblique waves scatter at other frequencies, up to 809 cm⁻¹, and are left out of the lines, the total and the shares.", "The remaining notes are on the crystal's structure and ground state.", "The crystal lies 8 meV per atom above another structure of this formula, one from our own calculations in space group Pbam."]}, "run_times": {"this_property": ["r²SCAN DFPT Γ-point phonons, permittivity and Born charges with their ground state (16 atoms, 72 k-points, further k-points of its own for the field's response): 60 s on 16 vCPUs (AMD EPYC).", "r²SCAN DFPT Raman tensors and χ⁽²⁾ with their ground state (16 atoms, 48 k-points, 210-point k-mesh for the density and further k-points of its own for the field's response): 96 s on 16 vCPUs (AMD EPYC).", "Together these used 42 vCPU-minutes."]}}